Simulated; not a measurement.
{"material": "amorphous As₂₂Si₁₂Te₅₂.₈Se₁₃.₂", "family": "chalcogenide glasses", "design": {"Ge": 0, "As": 22, "Sb": 0, "Si": 12, "Ga": 0, "chalcogens": {"Te": 80, "Se": 20}}, "nominal_atomic_percent": {"As": 22, "Si": 12, "Te": 52.8, "Se": 13.2}, "method": "One small cell of this glass, which a learned potential quenched from the melt. r²SCAN-D3 in the DFT code relaxed the atoms without spin, in a cell whose volume the potential had set, and HSE06 was run on the result. A gap lies between a cell's highest filled and lowest empty levels at Γ. The gap without tail states leaves about four orbitals per hundred atoms out of each band. The formation energy is from the elements' crystals, with no correction. The quench is many orders of magnitude faster than any real melt's, and the glass has no hydrogen or pores, so a deposited film may be denser or lighter. This composition may crystallise or unmix when it is really melted. In tests r²SCAN-D3 lowered the potential's resting cells by 20 to 75 meV/atom, so the potential's structures are approximate.", "check_against_measurements": "None of these values has been checked against measurements.", "atoms_in_the_cell": {"As": 18, "Se": 11, "Si": 10, "Te": 44}, "shows_crystalline_order": false, "formation_energy_ev_per_atom": 0.022, "r2scan_gap_ev": 0.64, "r2scan_gap_without_tail_states_ev": 1.213, "hse06_gap_ev": 0.964, "hse06_gap_without_tail_states_ev": 1.599, "relaxation": {"converged": true, "steps": 15, "energy_change_ev": -2.549, "largest_force_left_ev_per_angstrom": 0.036}, "structure_from_the_learned_potential": {"cubic_cell_side_angstrom": 14.113, "positions_angstrom": {"As": [[9.234, 12.042, 2.929], [1.106, 0.711, 0.19], [11.82, 9.549, 8.467], [8.371, 3.366, 9.154], [0.162, 9.62, 11.508], [9.392, 4.977, 2.597], [5.081, 5.239, 9.125], [7.218, 1.062, 3.977], [13.652, 0.199, 4.144], [8.196, 1.868, 12.739], [3.814, 13.765, 2.662], [10.137, 2.835, 5.146], [5.328, 12.181, 13.005], [10.812, 5.207, 5.746], [4.94, 6.176, 6.808], [4.867, 5.124, 12.897], [5.841, 3.083, 2.274], [11.892, 10.467, 11.684]], "Se": [[9.399, 11.0, 6.945], [2.315, 9.436, 1.765], [1.034, 5.391, 2.624], [11.034, 1.484, 6.934], [12.159, 8.688, 6.204], [12.301, 7.541, 3.055], [10.885, 5.382, 8.127], [2.784, 4.135, 13.675], [8.132, 5.239, 0.507], [6.134, 1.325, 11.626], [11.363, 11.281, 3.75]], "Si": [[6.526, 1.86, 9.457], [1.885, 5.948, 0.591], [10.11, 7.277, 2.472], [3.437, 7.651, 0.934], [5.89, 5.111, 0.974], [4.884, 0.832, 4.481], [0.93, 11.18, 9.87], [13.092, 5.884, 1.689], [10.422, 9.866, 5.284], [13.066, 2.527, 6.932]], "Te": [[12.257, 13.05, 11.957], [0.707, 12.145, 3.231], [13.604, 2.266, 12.896], [1.825, 10.909, 5.824], [7.613, 2.911, 5.809], [4.045, 3.21, 4.18], [8.507, 10.638, 10.839], [2.641, 5.99, 9.71], [13.199, 3.81, 9.12], [2.355, 6.592, 7.01], [11.519, 3.933, 1.413], [13.285, 4.449, 5.305], [5.78, 10.798, 10.763], [7.04, 13.799, 8.257], [5.926, 8.467, 7.573], [0.804, 1.848, 2.541], [5.377, 11.679, 3.095], [11.436, 10.229, 0.16], [0.766, 0.845, 6.423], [8.715, 13.517, 13.636], [2.08, 13.081, 11.131], [8.51, 7.554, 10.698], [5.05, 1.045, 0.784], [8.612, 8.472, 4.12], [2.845, 10.223, 8.504], [0.803, 2.018, 10.491], [13.888, 6.68, 13.537], [9.73, 8.047, 0.079], [8.039, 4.784, 11.357], [4.43, 7.739, 12.747], [10.013, 1.924, 10.708], [6.302, 10.588, 0.741], [2.354, 8.627, 4.383], [8.441, 7.153, 7.955], [8.373, 13.013, 5.243], [13.519, 12.803, 0.472], [13.147, 11.866, 8.348], [9.513, 13.398, 9.744], [2.814, 11.367, 13.216], [13.559, 7.924, 9.663], [4.377, 13.868, 6.67], [10.002, 0.205, 1.797], [4.423, 2.783, 8.44], [5.216, 6.932, 2.567]]}}, "structure_relaxed_by_dft": {"cubic_cell_side_angstrom": 14.113, "positions_angstrom": {"As": [[9.175, 12.247, 2.81], [1.072, 0.553, 0.507], [11.572, 9.805, 8.273], [8.612, 3.348, 9.061], [14.094, 9.561, 11.244], [9.231, 5.115, 2.498], [4.991, 5.543, 9.327], [7.264, 1.197, 4.028], [13.653, 0.195, 4.41], [9.004, 2.028, 12.595], [4.05, 13.666, 2.548], [10.257, 2.749, 5.209], [5.145, 12.159, 13.177], [10.984, 5.111, 5.643], [4.991, 6.235, 6.922], [4.782, 4.871, 13.101], [5.906, 2.971, 2.405], [11.862, 10.651, 11.608]], "Se": [[8.963, 11.111, 6.543], [2.218, 9.309, 1.863], [0.796, 5.444, 2.567], [11.176, 1.55, 7.112], [11.963, 8.854, 6.093], [12.124, 7.629, 2.823], [11.09, 5.46, 7.935], [2.681, 3.966, 13.874], [7.955, 5.232, 0.43], [6.769, 1.464, 11.801], [11.306, 11.284, 3.549]], "Si": [[6.747, 1.868, 9.512], [1.719, 5.871, 0.518], [9.945, 7.378, 2.223], [3.297, 7.528, 0.988], [5.804, 5.01, 1.142], [4.913, 0.752, 4.471], [0.813, 11.171, 9.714], [12.933, 5.932, 1.529], [10.257, 9.956, 5.061], [13.242, 2.559, 7.153]], "Te": [[12.519, 13.202, 12.183], [0.922, 12.286, 3.482], [13.655, 2.137, 13.105], [1.416, 10.521, 6.078], [7.721, 2.939, 5.873], [4.025, 3.124, 4.177], [8.333, 10.576, 10.645], [2.626, 6.624, 9.749], [13.666, 3.934, 9.238], [2.332, 6.337, 6.966], [11.36, 3.94, 1.567], [13.401, 4.206, 5.267], [5.631, 10.692, 11.04], [6.818, 13.744, 8.283], [5.949, 8.586, 7.581], [0.404, 1.978, 2.637], [5.555, 11.64, 3.275], [11.355, 10.168, 0.029], [0.989, 0.935, 6.563], [9.672, 13.526, 13.077], [1.577, 12.992, 11.363], [8.946, 7.124, 10.431], [5.284, 1.051, 0.735], [8.501, 8.479, 3.986], [2.9, 10.578, 8.449], [1.157, 2.245, 10.756], [13.766, 6.541, 13.351], [9.442, 8.138, 13.954], [7.796, 4.713, 11.127], [4.524, 7.484, 12.856], [10.486, 2.102, 10.412], [6.145, 10.491, 0.784], [1.959, 8.291, 4.469], [8.412, 7.232, 7.701], [8.906, 13.421, 5.194], [13.635, 12.591, 1.002], [13.066, 12.044, 8.255], [9.262, 13.12, 9.983], [2.7, 11.145, 13.178], [13.179, 8.006, 9.366], [4.434, 13.535, 6.473], [9.99, 0.352, 1.705], [4.554, 2.92, 8.801], [4.878, 6.668, 2.788]]}}, "run_times": ["a learned potential's quench at 0.5 K/ps in LAMMPS, 4 melts to a run, 4 runs (400 to 401 atoms): 6,552 to 7,493 s each on 4 vCPUs (AMD EPYC).", "a learned potential's quench of 6 small cells in LAMMPS (82 atoms): 287 s on 4 vCPUs (AMD EPYC).", "r²SCAN-D3 relaxation, 6 runs (81 to 83 atoms): 118 to 600 s each on 16 vCPUs (AMD EPYC).", "r²SCAN-D3 single point, 6 runs (81 to 83 atoms): 11 to 21 s each on 16 vCPUs (AMD EPYC).", "HSE06 single point, 6 runs (81 to 83 atoms): 30 to 81 s each on 16 vCPUs (AMD EPYC)."]}